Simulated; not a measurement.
{"formula": "LaAg4Al", "space_group": "Cmmm", "property": "Bader charges", "method": {"name": "r²SCAN, with Bader's analysis of the density", "program": "our DFT code", "known_error": "In our tests on over 100 crystals, our DFT code's and VASP's mean charges of an element differed by 0.01 e in the median, and by about 0.3 e at most, in perchlorates, where our DFT code's match a calculation with all the electrons."}, "notes": ["Sites are numbered by element in the order of the structure's list, and are given only where an element's atoms differ by 0.05 e or more.", "A Bader charge is not an oxidation state: in a salt it's usually smaller, and in an alloy it also counts how the atoms share the space.", "Our own script averages the atoms' charges, and gives any maximum of the density on a bond between two like atoms of a non-metal or metalloid to those atoms.", "Electrons between the atoms, as in an electride, count as an atom's unless the density has a maximum there."], "values": {"mean_charges_e": {"La": 1.56, "Ag": -0.61, "Al": 0.87}, "charges_of_unlike_sites_e": {"Ag1": -0.58, "Ag2": -0.63}, "mean_basin_volumes_Å3": {"La": 23.6, "Ag": 21.5, "Al": 14.1}}, "structure": {"cell": {"a": 5.729, "b": 9.381, "c": 4.61}, "sites": [["La", "2a", 0, 0, 0], ["Ag", "4f", 0.25, 0.25, 0.5], ["Ag", "4i", 0, 0.3429, 0], ["Al", "2c", 0.5, 0, 0.5]], "relaxed_in": "r²SCAN", "starting_structure": "a guess, made by putting other elements into another crystal's structure, and relaxing or resizing it with learned potentials"}, "ground_state": {"method": "r²SCAN", "program": "our DFT code", "energy_above_hull_meV_per_atom": 7, "magnetic_order": "none"}, "run_times": {"this_property": ["Our DFT code, r²SCAN single point with Bader charges (6 atoms, 756 k-points): 24 s on 4 vCPUs (AMD EPYC)."]}}